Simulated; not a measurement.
{"formula": "Fr2AgF4", "space_group": "Cmce", "property": "relaxed structure and formation energy", "method": {"name": "r²SCAN", "program": "dft", "known_error": "On oxides and halides in our tests, it missed measured formation enthalpies by 0.07 eV per atom and volumes by 1% on average."}, "notes": ["The values with spin–orbit coupling rest on a further run, with no atom moved and the spins started along c. All the others leave it out.", "The hull is built from a list of measured and predicted phases of these elements, in the same method. Most of those were relaxed by a learned potential and then loosely by DFT, which in a few left the potential's cell as it was.", "A label such as F1 counts that element's sites, in the structure's order.", "The formation energy is relative to bcc Fr (a calculated form, as the solid has never been made), fcc Ag and F₂ molecules.", "Nearly all the compounds of Fr from which the hull is built are copies of like elements' compounds, so a missing competing phase is likelier than usual.", "Francium has no stable isotope, so this crystal is radioactive.", "r²SCAN can choose the wrong magnetic order, or give one to a crystal that really has none."], "caution": "Some of these results are doubtful; see the notes after them.", "structure": {"cell": {"a": 14.652, "b": 6.524, "c": 6.524}, "sites": [["Fr", "8d", 0.3562, 0, 0], ["Ag", "4a", 0, 0, 0], ["F", "8d", 0.1452, 0, 0], ["F", "8f", 0, 0.2285, 0.2285]], "relaxed_in": "r²SCAN", "before_relaxation": {"source": "a guess, made by putting other elements into another crystal's structure, with its cell estimated from like compounds, by learned potentials and a fit to DFT's volumes", "space_group": "Cmce", "cell": {"a": 14.682, "b": 6.499, "c": 6.498}, "sites": [["Fr", "8d", 0.3559, 0, 0], ["Ag", "4a", 0, 0, 0], ["F", "8d", 0.1512, 0, 0], ["F", "8f", 0, 0.2458, 0.2422]]}}, "values": {"formation_energy_eV_per_atom": -2.274, "energy_above_hull_meV_per_atom": 0, "band_gap_eV": 0.85, "gap_is_direct": false, "least_direct_gap_eV": 1.43, "density_g_per_cm3": 6.71, "volume_Å3_per_atom": 22.27, "magnetic_order": "ferromagnetic", "kind_of_order_is_decided_in_this_method": false, "net_moment_μB_per_formula_unit": 1.0, "formation_energy_with_spin_orbit_eV_per_atom": -2.276, "band_gap_with_spin_orbit_eV": 0.83, "dimensions_of_bonding": 3, "is_polar": false, "nearest_neighbours_Å": {"Ag–F": 2.11, "Fr–F": 3.09}, "neighbours": {"Fr": "9 F (1 at 3.09, 4 at 3.13 and 4 at 3.26 Å)", "Ag": "6 F (2 at 2.11, 2 at 2.13 and 2 at 2.51 Å) [AgF₆ octahedron, uneven bonds]", "F1": "1 Ag at 2.13 Å and 5 Fr (1 at 3.09 and 4 at 3.26 Å)", "F2": "2 Ag at 2.11 and 2.51 Å (180° apart) and 4 Fr at 3.13 Å"}, "shortest_distances_of_other_pairs_Å": {"Fr–Ag": 3.88}, "lowest_mixture_of_other_formulas": [{"formula": "Fr3Ag2F7", "space_group": "Ccce", "share_of_atoms": 0.857, "formation_energy_eV_per_atom": -2.179, "structure_is_by_analogy": true}, {"formula": "FrF", "space_group": "Fm-3m", "share_of_atoms": 0.143, "formation_energy_eV_per_atom": -2.761, "structure_is_by_analogy": true}], "energy_above_that_mixture_meV_per_atom": -12}, "notes_on_the_results": {"notes": ["DFT reaches this structure both by itself and after a learned potential has taken the relaxation's first steps. No distortion of lower symmetry was looked for, except any that an order of spins or orbitals brings, so the crystal may be unstable against one.", "Through its 6 F, Ag shares corners with 4 Ag (Ag–F–Ag 180°). That count leaves out Fr.", "Another structure of this formula, one built by analogy with a form of Cs₂AgF₄, in space group I4/mmm, lies 14 meV per atom above the crystal.", "The relaxed crystal is itself among the listed phases, one built by analogy with a form of Cs₂AgF₄.", "The magnetic order is undecided, since the lowest states are too close to rank with confidence.", "The band gap runs from the top of the valence bands at Γ in the majority spin to the bottom of the conduction bands at the zone-boundary point k = (1, 0, 0.5) in the other. The least direct gap within one spin lies at a point near k = (0.05, 0.28, 0.13). Here k is in the reciprocal axes of the conventional cell.", "Without a U, the gap in r²SCAN of a compound with moments on an open d shell can be several times too narrow."]}, "run_times": {"relaxation_and_ground_state": ["The learned potential PET-MAD, first guess at the structure, which DFT may not use (14 atoms): 17 s on 4 vCPUs (AMD EPYC).", "r²SCAN single point, 8 runs (14 atoms): from 28 s (64 k-points, light settings) to 96 s (90 k-points, spin-polarised, light settings) on 4 vCPUs (Intel Xeon), summing to 8.4 min.", "r²SCAN single point, 12 runs (spin-polarised): from 14 s (28 atoms, 32 k-points, light settings) to 23 min (56 atoms, 64 k-points, light settings) on 16 vCPUs, summing to 31 min.", "r²SCAN relaxation, 2 runs (14 atoms, spin-polarised): 51 s (36 k-points, 6 steps) and 5.8 min (144 k-points, 14 steps) on 16 vCPUs (Intel Xeon).", "r²SCAN single point with band energies, 5 runs (14 atoms, spin-polarised): from 29 s (36 k-points, bands at 19 k-points) to 66 s (128 k-points, bands at 43 k-points) on 16 vCPUs (Intel Xeon), summing to 3.5 min.", "r²SCAN+SOC single point with band energies (14 atoms, 36 k-points, bands at 19 k-points): 2.6 min on 16 vCPUs (Intel Xeon).", "Together these used 12 vCPU-hours."]}}